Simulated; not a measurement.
{"material": "F-43m ScPtSb(110) on R-3m RbDyS₂(10-14)", "family": "junctions of semiconductors and insulators", "design": {"substrate": "RbDyS2", "film": "ScPtSb", "fit": 1}, "method": "One abrupt interface between two stoichiometric slabs in vacuum, at 0 K, with the film strained to the substrate. Indices are on the axes of each space group's standard setting. Each crystal was relaxed beforehand in r²SCAN+rVV10 in VASP. The learned potential PET-MAD ranked its faces and endings, and with D3 chose the arrangement, and but for magnetic metals and some other magnets set the film's thinning and inner displacements and each slab's far face, which DFT holds as they are. r²SCAN+rVV10 in our DFT code (PAW, 480 eV, dipole correction) relaxed up to 6 Å on each side of the interface, and the same atoms of each slab alone, for up to three pairs of endings. The values are those of the pair with the highest work of separation less the cost of its two cuts, which is the potential's less what the bare slabs gain in DFT. Band edges are those of the unstrained bulk crystals in HSE06, plus any spin–orbit shift from r²SCAN in VASP, lined up by the atoms' potentials in each slab's middle, and followed to the interface along any field there.", "check_against_measurements": {"summary": "The valence offsets were compared with published measurements on 103 pairs, whatever face was measured, and the conduction offsets on 40, many of them derived from measured gaps. They were 0.91 and 0.93 eV off (root mean square). Half of the valence offsets were within 0.38 eV, but 19 missed by over 1 eV, and the worst by 3.9 eV. Sorted afterwards, those with a face that is said to be made neutral by a partly filled plane, or with a warning of a field, did no better than predicting no change, and those with a gap of over 6 eV were about 1.2 eV off. The work and the dipole are unchecked. About a fifth of the library was added after this comparison: most of its magnets, ordered alloys and semimetals, every crystal of over 24 atoms, and those with Pr, Nd or a noble gas.", "properties": {"valence offset": {"bar": "missed, with a mean error in a change of 0.92 eV, against a bar of 0.35 and 1.76 for predicting no change", "least_change_taken_as_resolved": "0.95 eV"}, "conduction offset": {"bar": "missed, with a mean error in a change of 0.70 eV, against a bar of 0.35 and 1.42 for predicting no change", "least_change_taken_as_resolved": "0.95 eV"}}}, "known_limit": "Where our DFT code holds a lanthanide's 4f shell in the core, it uses pslibrary's PAW files with an added f projector. That projector was set by agreement with VASP, so a repeat in VASP isn't wholly independent. Our DFT code often warns that a k-mesh, which is shifted off Γ, lacks the crystal's symmetry. For 107 bulk crystals with that warning, the HSE06 gaps were within 0.1 eV of VASP's. Its effect on the slabs is untested.", "warnings": ["The 4f electrons of Dy are held in the core, as for a trivalent atom, by pslibrary's PAW files with an added f projector that was set by agreement with VASP.", "Nothing tests how far the two crystals would react in time, or whether this interface could be grown. Other faces, endings or oxygen contents can give very different values."], "caution": "Some of these results are doubtful; see the notes after them.", "substrate": {"formula": "RbDyS2", "space_group": "R-3m", "lattice_lengths_A": [4.041, 4.041, 22.827], "face": "(10-14)", "cells_in_the_ending": 1, "outer_planes_before_relaxing": "RbDyS, S at 0.5 Å, RbDyS at 3.1 Å", "on_the_relaxed_bare_face": "each element's outermost atom lies at a depth of 0.0 Å for Rb, 0.1 Å for S and 0.5 Å for Dy", "hse06_gap_eV": 3.14, "r2scan_rvv10_gap_without_spin_orbit_coupling_eV": 2.6, "spin_orbit_coupling_included": true, "bare_ionisation_energy_eV": 5.16, "bare_electron_affinity_eV": 2.03}, "film": {"formula": "ScPtSb", "space_group": "F-43m", "lattice_lengths_A": [6.338, 6.338, 6.338], "face": "(110)", "cells_in_the_ending": 1, "outer_planes_before_relaxing": "ScPtSb, ScPtSb at 2.2 Å", "on_the_relaxed_bare_face": "each element's outermost atom lies at a depth of 0.0 Å for Sb, 0.3 Å for Sc and 0.4 Å for Pt", "note": "The lattice lengths are the unstrained crystal's, and the bare levels the strained film's.", "hse06_gap_eV": 0.78, "r2scan_rvv10_gap_without_spin_orbit_coupling_eV": 0.75, "spin_orbit_coupling_included": true, "bare_ionisation_energy_eV": 4.01, "bare_electron_affinity_eV": 3.24}, "fit": "4 cells of ScPtSb(110) on 3 of RbDyS₂(10-14), with [1-10] along [20-2-1], in 108.2 Å² and 204 atoms; the film is strained by −0.4% and −4.4% in the plane and +2.3% along its normal", "values": {"valence_offset_eV": 2.23, "conduction_offset_eV": -0.13, "work_of_separation_J_per_m2": 0.69, "shortest_distance_across_A": 2.62, "interface_dipole_eV": 1.08, "alignment": "between types I and II, as the two conduction edges are nearly level"}, "standard_errors": {}, "definitions": {"valence_offset_eV": "The film's valence edge less the substrate's.", "conduction_offset_eV": "The film's conduction edge less the substrate's.", "work_of_separation_J_per_m2": "The energy to part the interface into two relaxed slabs, with the film still strained.", "shortest_distance_across_A": "The shortest distance between an atom of the substrate and one of the film.", "interface_dipole_eV": "How far joining raises the film's levels against the substrate's, from where a common vacuum level puts them."}, "search": ["the learned potential PET-MAD, with D3's dispersion, relaxed 32 placings, and has a work of separation of 0.78 J/m² for this one", "RbDyS₂ ends, before relaxing and in one cell of its face, in RbDyS, S at 0.5 Å, RbDyS at 3.1 Å", "ScPtSb ends, before relaxing and in one cell of its face, in ScPtSb, ScPtSb at 2.2 Å", "the potential has no spin, and was given Y in place of Dy"], "other_endings": [], "bonding": "shortest distance across 2.62 Å (Sc–S, the film's atom first); contacts within 1.17 times their covalent radii and 0.7 Å of both atoms' shortest: Sc–S 3.7 per nm² at 2.62–3.02 Å, Pt–Dy 1.8 per nm² at 3.09–3.16 Å, Pt–Rb 2.8 per nm² at 3.23–4.07 Å, Sb–Dy 1.8 per nm² at 3.33–3.70 Å, Sb–Rb 3.7 per nm² at 3.63–3.92 Å", "structure": {"cell_A": [[0.0, 8.926, 0.0], [-12.124, 0.0, 0.0], [0.0, 0.0, 56.0]], "symbols": "S Rb Dy S S Rb Dy S S Rb Dy S S Rb Dy S S Rb Dy S S Rb Dy S S Rb Dy S S Rb Dy S S Rb Dy S S Rb Dy S S Rb Dy S S Rb Dy S S Rb Dy S S Rb Dy S S Rb Dy S S Rb Dy S S Rb Dy S S Rb Dy S S Rb Dy S S Rb Dy S S Rb Dy S Sc Pt Sb Sc Pt Sb Sc Pt Sb Sc Pt Sb Sc Pt Sb Sc Pt Sb Sc Pt Sb Sc Pt Sb Sc Pt Sb Sc Pt Sb Sc Pt Sb Sc Pt Sb Sc Pt Sb Sc Pt Sb Sc Pt Sb Sc Pt Sb Sc Pt Sb Sc Pt Sb Sc Pt Sb Sc Pt Sb Sc Pt Sb Sc Pt Sb Sc Pt Sb Sc Pt Sb Sc Pt Sb Sc Pt Sb Sc Pt Sb Sc Pt Sb Sc Pt Sb Sc Pt Sb Sc Pt Sb Sc Pt Sb Sc Pt Sb Sc Pt Sb Sc Pt Sb Sc Pt Sb Sc Pt Sb Sc Pt Sb Sc Pt Sb Sc Pt Sb", "substrate_atoms": 84, "positions_from_the_learned_potential_A": [[-6.06, 0.53, 7.07], [-8.08, 6.78, 7.03], [-8.08, 2.26, 7.5], [-6.06, 4.17, 7.49], [-8.08, 2.36, 10.14], [-6.06, 8.65, 10.25], [-6.06, 4.27, 10.25], [-4.04, 6.1, 10.47], [-6.06, 4.21, 13.04], [-8.08, 1.61, 13.26], [-8.08, 6.07, 13.26], [-6.06, 7.93, 13.49], [-8.08, 6.04, 16.02], [-6.06, 3.44, 16.24], [-6.06, 7.9, 16.24], [-4.04, 0.84, 16.47], [-6.06, 7.87, 19.0], [-8.08, 5.27, 19.23], [-8.08, 0.8, 19.23], [-6.06, 2.67, 19.45], [-8.09, 0.74, 22.0], [-6.05, 7.07, 22.01], [-6.03, 2.62, 22.14], [-3.99, 4.48, 22.39], [-6.08, 2.62, 24.76], [-7.89, 0.05, 25.36], [-7.98, 4.5, 24.93], [-6.1, 6.35, 24.94], [-2.02, 0.53, 7.07], [-4.04, 6.78, 7.03], [-4.04, 2.26, 7.5], [-2.02, 4.17, 7.49], [-4.04, 2.36, 10.14], [-2.02, 8.65, 10.25], [-2.02, 4.27, 10.25], [-0.0, 6.1, 10.47], [-2.02, 4.21, 13.04], [-4.04, 1.61, 13.26], [-4.04, 6.07, 13.26], [-2.02, 7.93, 13.49], [-4.04, 6.04, 16.02], [-2.02, 3.44, 16.24], [-2.02, 7.9, 16.24], [-0.0, 0.84, 16.47], [-2.02, 7.87, 19.0], [-4.04, 5.27, 19.23], [-4.04, 0.8, 19.23], [-2.02, 2.67, 19.45], [-4.01, 0.75, 21.97], [-2.01, 7.06, 22.32], [-2.03, 2.64, 22.3], [-12.1, 4.44, 22.75], [-2.19, 2.6, 25.23], [-4.18, 0.0, 25.08], [-4.21, 4.5, 25.2], [-2.18, 6.3, 25.58], [-10.1, 0.53, 7.07], [-12.12, 6.78, 7.03], [-0.0, 2.26, 7.5], [-10.1, 4.17, 7.49], [-12.12, 2.36, 10.14], [-10.1, 8.65, 10.25], [-10.1, 4.27, 10.25], [-8.08, 6.1, 10.47], [-10.1, 4.21, 13.04], [-12.12, 1.61, 13.26], [-12.12, 6.07, 13.26], [-10.1, 7.93, 13.49], [-12.12, 6.04, 16.02], [-10.1, 3.44, 16.24], [-10.1, 7.9, 16.24], [-8.08, 0.84, 16.47], [-10.1, 7.87, 19.0], [-12.12, 5.27, 19.23], [-12.12, 0.8, 19.23], [-10.1, 2.67, 19.45], [-0.01, 0.75, 22.04], [-10.1, 7.1, 22.33], [-10.11, 2.58, 22.27], [-8.15, 4.47, 22.3], [-9.94, 2.6, 25.23], [-0.02, 0.01, 25.3], [-12.11, 4.42, 25.58], [-9.88, 6.3, 25.59], [-0.08, 4.51, 48.68], [-1.64, 2.28, 48.61], [-3.18, 4.51, 48.97], [-3.04, 2.28, 46.49], [-10.63, 4.51, 46.47], [-0.01, 2.28, 46.47], [-12.12, 4.51, 44.19], [-1.52, 2.28, 44.19], [-3.05, 4.51, 44.19], [-3.03, 2.28, 41.9], [-10.61, 4.51, 41.9], [-0.02, 2.28, 41.9], [-12.12, 4.51, 39.61], [-1.52, 2.28, 39.61], [-3.05, 4.51, 39.6], [-3.03, 2.28, 37.31], [-10.61, 4.51, 37.31], [-0.02, 2.28, 37.31], [-12.12, 4.51, 35.02], [-1.52, 2.28, 35.02], [-3.05, 4.51, 35.02], [-3.04, 2.28, 32.74], [-10.61, 4.51, 32.73], [-0.02, 2.28, 32.74], [-0.02, 4.51, 30.49], [-1.56, 2.27, 30.47], [-3.05, 4.5, 30.43], [-3.01, 2.28, 27.97], [-10.78, 4.52, 28.32], [-0.1, 2.23, 28.17], [-6.14, 4.51, 48.68], [-7.7, 2.28, 48.61], [-9.24, 4.51, 48.97], [-9.1, 2.28, 46.49], [-4.56, 4.51, 46.47], [-6.07, 2.28, 46.47], [-6.06, 4.51, 44.19], [-7.58, 2.28, 44.19], [-9.12, 4.51, 44.19], [-9.09, 2.28, 41.9], [-4.55, 4.51, 41.9], [-6.08, 2.28, 41.9], [-6.06, 4.51, 39.61], [-7.58, 2.28, 39.61], [-9.12, 4.51, 39.6], [-9.09, 2.28, 37.31], [-4.55, 4.51, 37.31], [-6.08, 2.28, 37.31], [-6.06, 4.51, 35.02], [-7.58, 2.28, 35.02], [-9.12, 4.51, 35.02], [-9.09, 2.28, 32.74], [-4.56, 4.5, 32.73], [-6.09, 2.28, 32.72], [-6.05, 4.5, 30.4], [-7.58, 2.29, 30.42], [-9.09, 4.51, 30.44], [-9.21, 2.32, 28.05], [-4.54, 4.47, 28.19], [-6.19, 2.28, 28.02], [-0.08, 0.05, 48.68], [-1.64, 6.74, 48.61], [-3.18, 0.05, 48.97], [-3.04, 6.74, 46.49], [-10.63, 0.05, 46.47], [-0.01, 6.74, 46.47], [-12.12, 0.05, 44.19], [-1.52, 6.74, 44.19], [-3.05, 0.04, 44.19], [-3.03, 6.74, 41.9], [-10.61, 0.04, 41.9], [-0.02, 6.74, 41.9], [-12.12, 0.05, 39.61], [-1.52, 6.74, 39.61], [-3.05, 0.04, 39.6], [-3.03, 6.74, 37.31], [-10.61, 0.04, 37.31], [-0.02, 6.74, 37.31], [-12.12, 0.05, 35.02], [-1.52, 6.74, 35.02], [-3.05, 0.04, 35.02], [-3.05, 6.74, 32.76], [-10.6, 0.05, 32.74], [-0.02, 6.74, 32.75], [-0.0, 0.05, 30.52], [-1.56, 6.74, 30.52], [-3.04, 0.04, 30.4], [-2.99, 6.67, 28.01], [-10.61, 0.07, 28.41], [-0.07, 6.82, 28.27], [-6.14, 0.05, 48.68], [-7.7, 6.74, 48.61], [-9.24, 0.05, 48.97], [-9.1, 6.74, 46.49], [-4.56, 0.05, 46.47], [-6.07, 6.74, 46.47], [-6.06, 0.05, 44.19], [-7.58, 6.74, 44.19], [-9.12, 0.04, 44.19], [-9.09, 6.74, 41.9], [-4.55, 0.04, 41.9], [-6.08, 6.74, 41.9], [-6.06, 0.05, 39.61], [-7.58, 6.74, 39.61], [-9.12, 0.04, 39.6], [-9.09, 6.74, 37.31], [-4.55, 0.04, 37.31], [-6.08, 6.74, 37.31], [-6.06, 0.05, 35.02], [-7.58, 6.74, 35.02], [-9.12, 0.04, 35.02], [-9.08, 6.74, 32.74], [-4.55, 0.05, 32.72], [-6.08, 6.74, 32.72], [-6.05, 0.05, 30.43], [-7.56, 6.73, 30.43], [-9.03, 0.04, 30.48], [-9.2, 6.71, 28.07], [-4.64, 0.03, 28.27], [-6.14, 6.7, 28.0]], "relaxed_positions_A": [[-6.06, 0.53, 7.07], [-8.08, 6.78, 7.03], [-8.08, 2.26, 7.5], [-6.06, 4.17, 7.49], [-8.08, 2.36, 10.14], [-6.06, 8.65, 10.25], [-6.06, 4.27, 10.25], [-4.04, 6.1, 10.47], [-6.06, 4.21, 13.04], [-8.08, 1.61, 13.26], [-8.08, 6.07, 13.26], [-6.06, 7.93, 13.49], [-8.08, 6.04, 16.02], [-6.06, 3.44, 16.24], [-6.06, 7.9, 16.24], [-4.04, 0.84, 16.47], [-6.06, 7.87, 19.0], [-8.08, 5.27, 19.23], [-8.08, 0.8, 19.23], [-6.06, 2.67, 19.45], [-8.1, 0.73, 21.99], [-6.07, 7.04, 21.97], [-6.05, 2.6, 22.13], [-4.0, 4.45, 22.36], [-6.06, 2.56, 24.74], [-7.9, 0.01, 25.34], [-7.96, 4.44, 24.98], [-6.11, 6.29, 24.87], [-2.02, 0.53, 7.07], [-4.04, 6.78, 7.03], [-4.04, 2.26, 7.5], [-2.02, 4.17, 7.49], [-4.04, 2.36, 10.14], [-2.02, 8.65, 10.25], [-2.02, 4.27, 10.25], [-0.0, 6.1, 10.47], [-2.02, 4.21, 13.04], [-4.04, 1.61, 13.26], [-4.04, 6.07, 13.26], [-2.02, 7.93, 13.49], [-4.04, 6.04, 16.02], [-2.02, 3.44, 16.24], [-2.02, 7.9, 16.24], [0.0, 0.84, 16.47], [-2.02, 7.87, 19.0], [-4.04, 5.27, 19.23], [-4.04, 0.8, 19.23], [-2.02, 2.67, 19.45], [-4.02, 0.73, 21.96], [-2.03, 7.05, 22.3], [-2.04, 2.61, 22.28], [-12.13, 4.42, 22.75], [-2.23, 2.56, 25.19], [-4.21, -0.04, 25.07], [-4.23, 4.49, 25.13], [-2.21, 6.26, 25.55], [-10.1, 0.53, 7.07], [-12.12, 6.78, 7.03], [-0.0, 2.26, 7.5], [-10.1, 4.17, 7.49], [-12.12, 2.36, 10.14], [-10.1, 8.65, 10.25], [-10.1, 4.27, 10.25], [-8.08, 6.1, 10.47], [-10.1, 4.21, 13.04], [-12.12, 1.61, 13.26], [-12.12, 6.07, 13.26], [-10.1, 7.93, 13.49], [-12.12, 6.04, 16.02], [-10.1, 3.44, 16.24], [-10.1, 7.9, 16.24], [-8.08, 0.84, 16.47], [-10.1, 7.87, 19.0], [-12.12, 5.27, 19.23], [-12.12, 0.8, 19.23], [-10.1, 2.67, 19.45], [-0.02, 0.73, 22.02], [-10.11, 7.08, 22.36], [-10.12, 2.56, 22.28], [-8.16, 4.44, 22.34], [-9.98, 2.55, 25.18], [-0.07, -0.01, 25.29], [-12.18, 4.36, 25.54], [-9.93, 6.18, 25.68], [-0.06, 4.54, 48.67], [-1.61, 2.31, 48.61], [-3.15, 4.54, 48.97], [-3.01, 2.31, 46.49], [-10.6, 4.54, 46.47], [0.01, 2.31, 46.47], [-12.1, 4.54, 44.19], [-1.49, 2.31, 44.19], [-3.03, 4.54, 44.19], [-3.0, 2.31, 41.9], [-10.59, 4.54, 41.9], [0.0, 2.31, 41.9], [-12.1, 4.54, 39.6], [-1.49, 2.31, 39.6], [-3.03, 4.54, 39.6], [-3.0, 2.31, 37.31], [-10.59, 4.54, 37.31], [0.0, 2.31, 37.31], [-12.1, 4.54, 35.02], [-1.49, 2.31, 35.02], [-3.03, 4.54, 35.02], [-3.03, 2.3, 32.72], [-10.59, 4.54, 32.74], [-0.01, 2.31, 32.73], [0.01, 4.54, 30.47], [-1.55, 2.31, 30.47], [-3.02, 4.54, 30.41], [-2.98, 2.31, 27.98], [-10.7, 4.58, 28.32], [-0.06, 2.31, 28.16], [-6.12, 4.54, 48.67], [-7.67, 2.31, 48.61], [-9.21, 4.54, 48.97], [-9.08, 2.31, 46.49], [-4.54, 4.54, 46.47], [-6.05, 2.31, 46.47], [-6.04, 4.54, 44.19], [-7.56, 2.31, 44.19], [-9.09, 4.54, 44.19], [-9.07, 2.31, 41.9], [-4.53, 4.54, 41.9], [-6.06, 2.31, 41.9], [-6.04, 4.54, 39.6], [-7.56, 2.31, 39.6], [-9.09, 4.54, 39.6], [-9.07, 2.31, 37.31], [-4.53, 4.54, 37.31], [-6.06, 2.31, 37.31], [-6.04, 4.54, 35.02], [-7.56, 2.31, 35.02], [-9.09, 4.54, 35.02], [-9.08, 2.31, 32.73], [-4.54, 4.53, 32.73], [-6.07, 2.31, 32.72], [-6.03, 4.54, 30.41], [-7.59, 2.32, 30.45], [-9.06, 4.55, 30.44], [-9.16, 2.36, 28.08], [-4.54, 4.49, 28.21], [-6.19, 2.32, 28.01], [-0.06, 0.08, 48.67], [-1.61, 6.77, 48.61], [-3.15, 0.08, 48.97], [-3.01, 6.77, 46.49], [-10.6, 0.08, 46.47], [0.01, 6.77, 46.47], [-12.1, 0.08, 44.19], [-1.49, 6.77, 44.19], [-3.03, 0.07, 44.19], [-3.0, 6.77, 41.9], [-10.59, 0.07, 41.9], [0.0, 6.77, 41.9], [-12.1, 0.08, 39.6], [-1.49, 6.77, 39.6], [-3.03, 0.07, 39.6], [-3.0, 6.77, 37.31], [-10.59, 0.07, 37.31], [0.0, 6.77, 37.31], [-12.1, 0.08, 35.02], [-1.49, 6.77, 35.02], [-3.03, 0.07, 35.02], [-3.04, 6.77, 32.75], [-10.59, 0.08, 32.74], [-0.0, 6.77, 32.75], [0.01, 0.08, 30.49], [-1.56, 6.76, 30.54], [-3.01, 0.07, 30.4], [-2.96, 6.69, 28.02], [-10.6, 0.12, 28.39], [-0.06, 6.84, 28.28], [-6.12, 0.08, 48.67], [-7.67, 6.77, 48.61], [-9.21, 0.08, 48.97], [-9.08, 6.77, 46.49], [-4.54, 0.08, 46.47], [-6.05, 6.77, 46.47], [-6.04, 0.08, 44.19], [-7.56, 6.77, 44.19], [-9.09, 0.07, 44.19], [-9.07, 6.77, 41.9], [-4.53, 0.07, 41.9], [-6.06, 6.77, 41.9], [-6.04, 0.08, 39.6], [-7.56, 6.77, 39.6], [-9.09, 0.07, 39.6], [-9.07, 6.77, 37.31], [-4.53, 0.07, 37.31], [-6.06, 6.77, 37.31], [-6.04, 0.08, 35.02], [-7.56, 6.77, 35.02], [-9.09, 0.07, 35.02], [-9.08, 6.77, 32.74], [-4.54, 0.08, 32.73], [-6.06, 6.77, 32.73], [-6.02, 0.08, 30.41], [-7.58, 6.77, 30.5], [-9.02, 0.08, 30.46], [-9.15, 6.75, 28.13], [-4.59, 0.06, 28.27], [-6.16, 6.73, 28.05]], "largest_force_eV_per_A": 0.065}, "notes_on_the_results": {"warnings": ["The joined cell has next to no gap in r²SCAN, so the offsets depend on how the states there are filled."]}, "run_times": ["structure search with the learned potential PET-MAD and D3 (204 atoms): 357 s on 16 vCPUs (AMD EPYC).", "r²SCAN+rVV10 potentials and edges of a bulk crystal in our DFT code, 2 runs (3 to 4 atoms): 4 to 5 s each on 16 vCPUs (AMD EPYC).", "HSE06 band edges of a bulk crystal in our DFT code (4 atoms): 16 s on 16 vCPUs (AMD EPYC).", "HSE06 band edges of a bulk crystal in our DFT code (3 atoms): 10 s on 16 vCPUs (AMD EPYC).", "r²SCAN+rVV10 relaxation of a slab in our DFT code, 3 runs (84 to 204 atoms): 151 to 1,580 s each on 16 vCPUs (Intel Xeon).", "r²SCAN+rVV10 single point of a slab in our DFT code, 3 runs (84 to 204 atoms): 122 to 612 s each on 16 vCPUs (Intel Xeon)."]}